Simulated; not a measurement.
{"stack": "amorphous HfO₂ on amorphous In₃GaZn₂O₈", "model": "The clean cell has 260 atoms and is 11.0 × 11.0 Å in the plane. It repeats 14 Å of amorphous In₃GaZn₂O₈ and 12 Å of amorphous HfO₂, with no vacuum. The periodic stack has 14 Å of amorphous In₃GaZn₂O₈ and 12 Å of amorphous HfO₂, with two abrupt interfaces and no hydrogen. Both glasses were melted and quenched together, with walls to keep their cations from mixing, on the learned potential NEP89, and then annealed on the learned potential PET-MAD, while a restraint kept the layers from polarising along the normal. This one was chosen from 8 that r²SCAN relaxed, by their energies, gaps, built-in fields and odd coordinations. It was quenched as InGaZnO₄, and In then replaced half of the Ga, evenly in depth and on the sites with more neighbours. r²SCAN aged it by keeping whichever of 812 local disturbances lowered it, and relaxed its atoms and its period at a fixed area. The glass rearranged on that replacement, with atoms moving by up to 2.3 Å, so a site may have other neighbours than in the InGaZnO₄ stack. The disorder of so small a cell leaves a built-in field of about 0.4 V/nm in the amorphous In₃GaZn₂O₈, in r²SCAN. It is one model of many possible local structures.", "method": "Plane-wave PAW DFT, with waves that fade out about a cutoff of 510 eV and end at 561, the one k-point (¼, ¼, ¼) and 0.01 eV of Gaussian smearing. The meta-GGA r²SCAN and the screened hybrid HSE06 each relaxed all the atoms, at a fixed lattice. A layer's band edges are calculated apart, in the same functional on a k-mesh, and lined up by the potential at its inner atoms. They are the bulk material's, and lack a thin layer's confinement, though a monolayer's are those of the lone sheet. A crystal's have r²SCAN's shift from spin–orbit coupling, which nothing else has, and a glass's lie in the tails of its bands. The edges of amorphous In₃GaZn₂O₈ are the mean highest filled and lowest empty levels of 6 bulk cells of about 110 atoms. They lie in its bands' tails, lack spin–orbit coupling, and in HSE06 scatter by 0.06 and 0.04 eV. Learned potentials quenched those cells, which were picked from more for a low energy and a wide gap, and DFT relaxed them. The edges of amorphous HfO₂ are the mean highest filled and lowest empty levels of 6 bulk cells of about 110 atoms. They lie in its bands' tails, lack spin–orbit coupling, and in HSE06 scatter by 0.10 and 0.05 eV. Learned potentials quenched those cells, which were picked from more for a low energy and a wide gap, and DFT relaxed them.", "known_errors": "Against 36 measured valence offsets at insulators, HSE06 was 0.73 eV off on average (36% of their size), mostly too low. That missed our marks, but beat predicting no change between like cases. Against 21 measured barriers for electrons, counted from either edge of the channel, HSE06 was 0.62 eV off on average (19% of their size). That missed our marks, but beat predicting no change between like cases. Laboratories differ by over 1 eV on several of these pairs, and many samples have an interlayer that these stacks lack. So small an interface with a glass has a dipole of its own: over the unstrained models of SiO₂ on Si(001), HSE06's barrier for holes runs from 3.4 to 4.1 eV, a range of 18%.", "band_offsets": [{"at": "interface 1, amorphous In₃GaZn₂O₈ under amorphous HfO₂", "from": "amorphous In₃GaZn₂O₈", "into": "amorphous HfO₂", "barrier for holes, eV": {"HSE06": 0.42, "HISS": 0.46, "TASK": 0.59, "r²SCAN": 0.51}, "barrier for electrons, eV": {"HSE06": 2.88, "HISS": 2.71, "TASK": 2.66, "r²SCAN": 2.75}}, {"at": "interface 2, amorphous In₃GaZn₂O₈ over amorphous HfO₂", "from": "amorphous In₃GaZn₂O₈", "into": "amorphous HfO₂", "barrier for holes, eV": {"HSE06": -0.04, "HISS": -0.04, "TASK": 0.15, "r²SCAN": 0.07}, "barrier for electrons, eV": {"HSE06": 3.33, "HISS": 3.21, "TASK": 3.1, "r²SCAN": 3.2}}], "layers": [{"material": "amorphous In₃GaZn₂O₈", "heights_angstrom": [0.0, 14.3], "bulk_gap_eV": {"HSE06": 2.26, "HISS": 3.19, "TASK": 2.07, "r²SCAN": 1.18}, "HSE06's slope of an electron's energy along z, eV/nm, by a fit that is drawn towards zero where the sites scatter": 0.4}, {"material": "amorphous HfO₂", "heights_angstrom": [14.3, 26.7], "bulk_gap_eV": {"HSE06": 5.55, "HISS": 6.36, "TASK": 5.32, "r²SCAN": 4.44}, "HSE06's slope of an electron's energy along z, eV/nm, by a fit that is drawn towards zero where the sites scatter": -0.1}], "this_cell's_own_gap_at_its_k_point_eV": {"HSE06": 3.27, "HISS": 4.13, "TASK": 3.05, "r²SCAN": 2.15}, "structure_in_HSE06": {"lattice_angstrom": [[11.0, 0.0, 0.0], [0.0, 11.0, 0.0], [0.0, 0.0, 26.68]], "symbols": ["In", "In", "In", "In", "In", "In", "Ga", "Ga", "In", "Ga", "Ga", "Ga", "In", "In", "In", "Ga", "Ga", "Ga", "Ga", "Ga", "In", "In", "In", "In", "In", "In", "In", "In", "In", "In", "In", "In", "In", "In", "In", "In", "In", "In", "In", "In", "Zn", "Zn", "Zn", "Zn", "Zn", "Zn", "Zn", "Zn", "Zn", "Zn", "Zn", "Zn", "Zn", "Zn", "Zn", "Zn", "Zn", "Zn", "Zn", "Zn", "O", "O", "O", "O", "O", "O", "O", "O", "O", "O", "O", "O", "O", "O", "O", "O", "O", "O", "O", "O", "O", "O", "O", "O", "O", "O", "O", "O", "O", "O", "O", "O", "O", "O", "O", "O", "O", "O", "O", "O", "O", "O", "O", "O", "O", "O", "O", "O", "O", "O", "O", "O", "O", "O", "O", "O", "O", "O", "O", "O", "O", "O", "O", "O", "O", "O", "O", "O", "O", "O", "O", "O", "O", "O", "O", "O", "O", "O", "O", "O", "Hf", "Hf", "Hf", "Hf", "Hf", "Hf", "Hf", "Hf", "Hf", "Hf", "Hf", "Hf", "Hf", "Hf", "Hf", "Hf", "Hf", "Hf", "Hf", "Hf", "Hf", "Hf", "Hf", "Hf", "Hf", "Hf", "Hf", "Hf", "Hf", "Hf", "Hf", "Hf", "Hf", "Hf", "Hf", "Hf", "Hf", "Hf", "Hf", "Hf", "O", "O", "O", "O", "O", "O", "O", "O", "O", "O", "O", "O", "O", "O", "O", "O", "O", "O", "O", "O", "O", "O", "O", "O", "O", "O", "O", "O", "O", "O", "O", "O", "O", "O", "O", "O", "O", "O", "O", "O", "O", "O", "O", "O", "O", "O", "O", "O", "O", "O", "O", "O", "O", "O", "O", "O", "O", "O", "O", "O", "O", "O", "O", "O", "O", "O", "O", "O", "O", "O", "O", "O", "O", "O", "O", "O", "O", "O", "O", "O"], "positions_angstrom": [[6.61, 9.94, 5.32], [2.02, 4.77, 12.11], [4.3, 4.46, 9.54], [10.57, 3.96, 7.67], [3.77, 7.17, 11.14], [1.52, 9.26, 3.69], [0.83, 4.08, 0.75], [9.14, 7.03, 7.94], [2.6, 9.77, 9.53], [0.73, 6.46, 2.4], [4.97, 5.09, 13.27], [9.79, 5.89, 10.78], [8.9, 5.28, 2.35], [7.61, 1.43, 6.95], [1.31, 8.31, 12.78], [3.33, 8.47, 6.51], [4.24, 0.4, 6.92], [8.09, 4.66, 5.85], [5.16, 10.12, 11.54], [10.49, 8.79, 10.26], [9.11, 8.79, 13.08], [2.59, 5.26, 6.22], [10.6, 3.02, 11.58], [9.22, 7.4, 4.67], [1.51, 1.1, 6.26], [7.0, 7.04, 10.99], [1.9, 0.94, 1.93], [3.55, 1.91, 11.92], [7.02, 9.65, 9.09], [10.29, 0.57, 8.57], [1.72, 9.24, 0.27], [9.61, 9.4, 1.79], [8.51, 0.57, 11.25], [8.01, 3.35, 9.75], [4.85, 9.52, 1.96], [11.0, 3.35, 4.0], [9.93, 0.12, 4.53], [3.66, 6.53, 2.1], [9.64, 1.83, 0.96], [5.75, 6.59, 4.66], [5.87, 8.04, 13.98], [1.47, 6.71, 8.98], [3.02, 3.82, 3.27], [6.9, 7.4, 1.42], [5.5, 3.6, 6.88], [5.07, 1.89, 1.11], [6.36, 6.05, 8.17], [2.12, 1.92, 9.36], [5.94, 4.14, 2.44], [7.21, 0.42, 2.3], [8.04, 4.2, 12.91], [7.77, 2.45, 3.97], [6.76, 4.69, 26.31], [4.2, 0.85, 3.85], [3.37, 10.37, 14.33], [0.3, 9.16, 6.98], [8.29, 6.72, 15.58], [0.75, 0.37, 11.85], [5.42, 1.32, 9.42], [9.79, 0.73, 14.7], [10.85, 0.58, 26.19], [3.48, 8.29, 0.72], [2.62, 1.0, 13.56], [4.5, 9.9, 18.53], [2.72, 0.27, 7.91], [0.84, 2.23, 7.92], [8.43, 6.25, 25.48], [6.31, 5.52, 6.35], [1.85, 4.0, 4.76], [9.23, 0.42, 2.48], [0.11, 6.99, 21.88], [8.08, 0.46, 15.39], [7.64, 7.94, 17.07], [2.16, 3.52, 26.28], [0.7, 10.22, 1.9], [5.2, 9.85, 13.67], [7.26, 8.11, 4.87], [4.04, 4.06, 12.11], [10.41, 1.19, 10.52], [3.98, 2.45, 9.89], [3.56, 2.16, 2.44], [10.79, 9.68, 12.08], [0.46, 9.75, 8.87], [4.89, 7.98, 15.67], [7.73, 7.74, 14.1], [2.82, 6.32, 25.04], [7.32, 10.64, 21.39], [8.64, 4.67, 18.22], [2.46, 2.38, 16.23], [1.64, 2.95, 11.19], [1.23, 3.93, 13.95], [6.83, 2.45, 20.52], [10.24, 9.1, 3.88], [5.76, 5.81, 25.0], [8.0, 5.26, 11.16], [6.45, 2.29, 2.51], [0.14, 4.12, 17.6], [4.34, 5.78, 0.33], [5.27, 3.2, 26.41], [0.6, 0.69, 23.72], [3.83, 4.26, 7.49], [9.17, 3.21, 2.77], [5.76, 10.71, 3.55], [5.42, 0.87, 12.22], [5.26, 6.41, 9.83], [8.62, 10.92, 24.25], [10.51, 5.4, 0.92], [3.21, 1.83, 24.56], [0.49, 10.95, 15.39], [7.03, 5.31, 1.43], [0.6, 8.52, 25.24], [10.4, 7.01, 9.29], [9.19, 4.59, 14.42], [8.51, 2.7, 11.77], [9.07, 2.3, 8.07], [10.63, 0.01, 6.53], [6.95, 5.45, 16.39], [1.82, 9.3, 5.74], [8.81, 5.3, 7.46], [10.02, 9.5, 20.0], [5.01, 10.39, 9.57], [4.72, 9.71, 6.32], [3.81, 6.91, 5.67], [7.99, 0.68, 4.95], [7.96, 0.97, 26.63], [6.41, 5.22, 22.39], [10.69, 5.89, 19.51], [1.48, 5.91, 15.82], [2.48, 7.83, 17.26], [4.32, 5.3, 15.01], [3.63, 6.57, 20.66], [2.31, 0.43, 10.74], [1.94, 5.07, 1.97], [5.38, 7.63, 2.76], [8.05, 7.62, 22.1], [3.12, 10.72, 16.29], [7.48, 2.81, 16.39], [2.26, 5.64, 22.54], [5.95, 1.28, 18.33], [1.52, 7.74, 19.76], [7.27, 6.59, 23.8], [8.22, 9.53, 22.67], [3.13, 7.0, 15.34], [10.97, 5.57, 14.37], [9.72, 4.22, 24.55], [5.81, 8.94, 17.2], [1.19, 2.03, 14.69], [3.85, 4.35, 25.61], [4.13, 0.13, 25.27], [1.17, 1.91, 25.26], [10.52, 10.26, 24.69], [10.03, 7.12, 26.36], [9.31, 6.35, 21.14], [0.71, 9.09, 21.19], [7.31, 9.9, 26.08], [4.16, 2.16, 22.66], [1.35, 6.87, 23.82], [0.32, 2.16, 22.08], [3.63, 8.16, 19.4], [2.5, 0.69, 20.09], [6.36, 0.41, 14.21], [7.54, 1.71, 24.67], [10.06, 3.69, 19.43], [7.08, 6.03, 18.35], [1.54, 5.79, 20.63], [7.49, 3.5, 22.0], [5.24, 3.0, 19.45], [9.04, 8.82, 18.35], [4.5, 7.4, 25.59], [7.79, 0.92, 17.32], [1.37, 9.74, 16.68], [2.02, 3.32, 17.91], [4.34, 1.21, 16.85], [5.82, 3.9, 15.78], [3.91, 9.15, 22.6], [4.4, 5.5, 22.23], [10.49, 0.58, 19.23], [9.26, 3.87, 16.44], [0.65, 6.42, 17.64], [5.9, 10.7, 20.03], [0.6, 2.59, 1.91], [2.23, 8.77, 14.65], [4.21, 0.05, 23.12], [8.86, 5.37, 23.08], [7.42, 10.36, 7.21], [6.05, 8.31, 26.56], [2.18, 5.19, 18.71], [6.33, 4.08, 8.81], [7.29, 8.65, 24.27], [10.8, 8.3, 17.38], [5.4, 6.74, 12.55], [9.31, 9.16, 26.22], [10.01, 5.95, 16.25], [9.84, 1.96, 20.7], [2.59, 6.59, 13.16], [10.03, 4.22, 9.79], [9.03, 10.03, 9.74], [5.31, 7.4, 18.43], [5.07, 9.03, 20.91], [10.23, 9.41, 22.8], [4.66, 3.39, 17.34], [8.72, 4.51, 20.73], [2.12, 7.37, 3.26], [8.04, 3.51, 25.48], [1.97, 8.57, 22.83], [7.89, 5.63, 4.24], [2.38, 0.3, 26.51], [4.8, 7.38, 23.27], [7.28, 1.25, 9.73], [5.21, 1.93, 15.1], [7.53, 7.55, 8.74], [10.87, 5.22, 12.17], [8.05, 10.69, 13.03], [1.29, 10.68, 18.48], [7.06, 3.1, 5.69], [4.04, 4.06, 23.64], [2.72, 9.73, 20.75], [1.32, 8.02, 10.71], [8.9, 2.62, 23.28], [9.8, 3.68, 5.64], [5.98, 4.81, 19.33], [10.49, 5.98, 3.66], [0.49, 4.01, 21.03], [10.94, 5.92, 24.91], [10.6, 3.13, 26.21], [2.31, 1.94, 21.72], [9.15, 7.65, 11.32], [4.6, 5.04, 3.44], [5.87, 10.77, 16.19], [7.43, 9.68, 1.47], [8.86, 7.36, 1.57], [0.9, 2.15, 19.13], [0.41, 7.79, 1.12], [3.11, 10.41, 2.92], [1.01, 5.5, 7.48], [5.55, 1.57, 7.4], [10.69, 7.48, 13.86], [5.04, 0.03, 0.53], [7.22, 10.03, 18.52], [0.65, 1.28, 4.31], [0.64, 0.2, 21.0], [10.45, 2.44, 15.66], [3.37, 1.89, 18.68], [3.76, 9.21, 24.85], [3.45, 1.31, 5.51], [4.52, 1.04, 20.73], [6.2, 2.37, 23.26], [8.35, 7.2, 19.5], [2.65, 5.64, 10.25], [3.57, 9.14, 11.54], [6.64, 9.06, 11.16], [9.25, 2.09, 18.24], [9.89, 7.91, 6.55], [4.3, 3.69, 21.15], [9.47, 10.69, 17.67], [6.14, 0.2, 24.94], [6.39, 4.09, 13.8], [0.43, 3.26, 23.82], [10.83, 1.51, 13.16], [2.8, 8.1, 8.24]]}, "run_times": ["r²SCAN relaxation (260 atoms): 135 s on 16 vCPUs (AMD EPYC).", "r²SCAN single point with a search for lower states in the DFT code (260 atoms): 209 s on 32 vCPUs (AMD EPYC).", "HSE06 relaxation (260 atoms): 35 s on one H200.", "HSE06 single point with a search for lower states in the DFT code (260 atoms): 1,199 s on 32 vCPUs (AMD EPYC).", "HISS single point with a search for lower states in the DFT code (260 atoms): 1,479 s on 32 vCPUs (AMD EPYC).", "TASK single point with a search for lower states in the DFT code (260 atoms): 177 s on 32 vCPUs (AMD EPYC)."]}